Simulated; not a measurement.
{"step": "CH2CHCH* → C2H2* + CH2*", "face": "CoSi₂(110)", "method": "r²SCAN+rVV10 single points in two plane-wave PAW programs, our DFT code and VASP 6.6.1 (at 600 eV, mostly on its GW or hard potentials, with real-space projectors and from a rough start in RPBE), on a saddle and the minima on its two sides, as rev-vdW-DF2 made them from a learned potential's path. They share the slab of 90 atoms, the k-mesh and the smearing. Both values are without spin, so that they can be compared. rev-vdW-DF2 found no moment at the saddle, though r²SCAN may have a lower, magnetic state. The minima needn't be the lowest states of the reactants and products, and a star marks what is adsorbed. This tests the programs, and says nothing of the functional's own error.", "bonded": {"before": "C to 1 Co and 1 Si (×2); C to 1 Si", "top": "C to 1 Co and 1 Si (×2); C to 2 Si", "after": "C to 1 Co and 1 Si (×2); C to 2 Si"}, "top_above_the_minimum_before_it_eV": {"our DFT code": 0.668, "VASP": 0.666, "difference": "0.002 eV, 0.3% of their mean size"}, "top_above_the_minimum_after_it_eV": {"our DFT code": 0.368, "VASP": 0.368, "difference": "0.000 eV, 0.0% of their mean size"}, "run_times": ["r²SCAN+rVV10 single point on a slab in our DFT code, with a search for lower electronic states, 3 runs (97 atoms): 159 to 198 s each on 16 vCPUs (AMD EPYC)."]}